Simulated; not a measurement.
{"property": "local vibrational modes of a defect", "host": "silicon", "formula": "Si", "defect": "Mg on a site of Si", "symbol": "Mg_Si", "charge": "-2", "space_group_of_the_host": "Fd-3m", "series": ["Local modes of an atom on a site of Si in silicon", "Local modes of Mg_Si in silicon, by charge", "Local modes of Mg_Si(-2) across hosts"], "method": "Every value is calculated by DFT, and not measured, in the plane-wave PAW program VASP 6.6.1, and is in the meta-GGA r²SCAN unless it's under another method's name. The cell has 216 sites, on the lattice of r²SCAN in our DFT code, with one mean-value k-point, a cutoff of 500 eV and the PAW files Mg and Si. Its charge has a uniform background, and its forces no correction for that. Each run began with a rough one in PBEsol, from neutral atoms, whose mismatch in charge can set off a BRMIX warning there. The form and spin that it starts from were the lowest at this charge in HSE06, in a search of many sites, shapes and spins in our DFT code, in which this charge is stable for some Fermi levels. That leaves out states whose carrier spreads into the host's bands. Such a search misses a lower form in about 4% of cases. r²SCAN relaxed that start, and moved the light atom (Mg#1) by ±0.02 Å along three axes. The other force constants began as the perfect supercell's in r²SCAN, with guessed springs for new bonds. Those that a local mode needs were then calculated, by further moves along it, until at least 95% of it lay along calculated moves. That analysis is by our own code. To compare methods, r²SCAN, the screened hybrid HSE06 and the GGAs PBEsol and RPBE were each set to relax the defect in a cell of 64 sites with one k-point, and to move one light atom there along its stiffest axis. All keep that one lattice. Each method's own would change its values. There is no dispersion term, spin–orbit coupling, temperature or zero-point expansion of the lattice.", "lab_check": "For modes of heavier atoms, r²SCAN passed a check against 45 measured lines in semiconductors, with none in an oxide. It found no mode for one. Its harmonic values of the rest were 2.0% off on average and 9% at worst, and its changes between defects in one host were 8% off, with the right sign in 269 of the 270 that were over 3%. HSE06 was about 2% off, and PBEsol and RPBE 3 to 4% too low. Over both H and heavier atoms, 45 isotope shifts were 4.6% off. Most of the measured lines were read in abstracts, reviews and tables, and no mode in a gap of the host's bands was among them.", "known_error": "In four defects in silicon, a 2×2×2 k-mesh changed the local modes in this cell by at most 1.3%. But it changed the two of H beside Pt by 6% and 25%, and H beside Ag didn't converge on it, so a defect with a deep level and a soft bond can be much further off. Harder PAW files at 950 eV changed 115 defects' modes by 0.5% on average and 7% at most. Moving every atom changed three defects' by at most 0.2%. A mode near a band's edge can count as local in one cell and not in another, and one can be missed if it's weakly localised, above all in a gap, or if it lies mostly on a displaced neighbour. Under 1,000 cm⁻¹ HSE06's values, which come from its forces, are now and then rough. ", "definitions": "A local mode here lies outside the perfect crystal's phonon bands (over 1% above their top, or in a gap and 2.5% clear of them), and has at least 30% of its kinetic energy on the light atoms and their neighbours. The defect's other atoms may have modes of their own, which are given apart, and only where they were calculated and lie over 2% above the bands. The point group is that of the atoms within about 3 Å of the defect, to 0.05 Å. Modes that it makes degenerate are given as one, at their mean, since the cell's shape and its k-points can split them, and can lower the point group too. Wavenumbers are harmonic unless they're called anharmonic, and are for each element's commonest isotope. Whether a mode shows in infrared absorption or Raman scattering isn't calculated. A light atom's force constants and own wavenumbers are with every other atom held, along its three principal axes, and aren't lines of a spectrum. Its quartiles are those of the wavenumbers among which its kinetic energy along that axis is shared once all atoms move. Inside the host's bands these are rough, since they rest mostly on the perfect crystal's force constants, and are no sharp lines. A small v is a vacancy.", "structure_in_r²SCAN": {"shape": "One Mg lies on a 4-fold site of Si, with 4 Si at 2.50 to 2.51 Å.", "point_group": "Td", "atoms_Å": {"Mg#1": "0.000 0.000 0.000", "Si#2": "1.437 -1.458 -1.437", "Si#3": "1.435 1.438 1.459", "Si#4": "-1.460 1.437 -1.435", "Si#5": "-1.448 -1.446 1.447"}, "largest_force_left_eV/Å": 0.006}, "electrons_in_r²SCAN": {"net_spin_μB": 0, "least_gap_within_one_spin_at_the_k_point_eV": 0.68, "energies_of_other_net_spins_above_it_unrelaxed_with_64_sites_and_one_k_point_eV": {"2 μB": 0.81}}, "top_of_the_host's_phonon_bands_in_r²SCAN": "519 cm⁻¹, from the force constants of a perfect cell of 216 sites.", "local_modes": "In r²SCAN none was found about Mg#1, whose motion is shared among the host's own modes, or only weakly localised.", "light_atoms_in_r²SCAN": [{"atom": "Mg#1", "neighbours_Å": {"Si#3": 2.501, "Si#2": 2.501, "Si#4": 2.502, "Si#5": 2.507}, "principal_axes": [{"axis": "0.01 0.70 0.71", "force_constant_eV/Å²": 8.65, "own_wavenumber_cm⁻¹": 313, "quartiles_cm⁻¹": [130, 310, 410]}, {"axis": "0.83 -0.40 0.39", "force_constant_eV/Å²": 8.63, "own_wavenumber_cm⁻¹": 313, "quartiles_cm⁻¹": [130, 300, 410]}, {"axis": "0.56 0.59 -0.59", "force_constant_eV/Å²": 8.3, "own_wavenumber_cm⁻¹": 307, "quartiles_cm⁻¹": [130, 300, 410]}]}], "own_wavenumber_of_Mg#1_along_its_stiffest_axis": {"by_method_with_64_sites_and_one_k_point_cm⁻¹": {"r²SCAN": 326, "HSE06": 326, "PBEsol": 317, "RPBE": 323}, "methods'_range_as_%_of_their_mean": 2.7}, "bonds_by_method_with_64_sites_and_one_k_point_Å": {"mean from Mg#1 to Si#3, Si#2, Si#4 and Si#5": {"r²SCAN": 2.487, "HSE06": 2.487, "PBEsol": 2.486, "RPBE": 2.484}}, "host_crystal": {"primitive_cell_Å": ["0.0000 2.7221 -2.7221", "-2.7221 -2.7221 0.0000", "0.0000 2.7221 2.7221"], "supercell_matrices": {"216 sites": [[-3, -6, -3], [-3, 0, 3], [-3, 0, -3]], "64 sites": [[-2, -4, -2], [-2, 0, 2], [-2, 0, -2]]}}, "run_times": ["r²SCAN relaxation, force constants and local modes, in VASP, in the main cell (216 atoms): 1,719 s on 32 vCPUs (AMD EPYC).", "r²SCAN relaxation and displacements, in VASP, in the small cell (64 atoms): 290 s on 16 vCPUs (AMD EPYC).", "HSE06 relaxation and displacements, in VASP, in the small cell (64 atoms): 412 s on 16 vCPUs (AMD EPYC).", "PBEsol relaxation and displacements, in VASP, in the small cell (64 atoms): 67 s on 16 vCPUs (AMD EPYC).", "RPBE relaxation and displacements, in VASP, in the small cell (64 atoms): 104 s on 16 vCPUs (AMD EPYC).", "r²SCAN single point at another spin, in VASP, in the small cell (64 atoms): 95 s on 16 vCPUs (AMD EPYC)."]}